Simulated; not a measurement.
{"material": "I-4 ZnGa₂Te₄(100) on I-42d AgGaS₂(101)", "family": "junctions of semiconductors and insulators", "design": {"substrate": "AgGaS2", "film": "ZnGa2Te4", "fit": 1}, "method": "One abrupt interface between two stoichiometric slabs in vacuum, at 0 K, with the film strained to the substrate. Indices are on the axes of each space group's standard setting. Each crystal was relaxed beforehand in r²SCAN+rVV10 in VASP. The learned potential PET-MAD ranked its faces and endings, and with D3 chose the arrangement, and but for magnetic metals and some other magnets set the film's thinning and inner displacements and each slab's far face, which DFT holds as they are. r²SCAN+rVV10 in our DFT code (PAW, 480 eV, dipole correction) relaxed up to 6 Å on each side of the interface, and the same atoms of each slab alone, for up to three pairs of endings. The values are those of the pair with the highest work of separation less the cost of its two cuts, which is the potential's less what the bare slabs gain in DFT. Band edges are those of the unstrained bulk crystals in HSE06, plus any spin–orbit shift from r²SCAN in VASP, lined up by the atoms' potentials in each slab's middle, and followed to the interface along any field there.", "check_against_measurements": {"summary": "The valence offsets were compared with published measurements on 103 pairs, whatever face was measured, and the conduction offsets on 40, many of them derived from measured gaps. They were 0.91 and 0.93 eV off (root mean square). Half of the valence offsets were within 0.38 eV, but 19 missed by over 1 eV, and the worst by 3.9 eV. Sorted afterwards, those with a face that is said to be made neutral by a partly filled plane, or with a warning of a field, did no better than predicting no change, and those with a gap of over 6 eV were about 1.2 eV off. The work and the dipole are unchecked. About a fifth of the library was added after this comparison: most of its magnets, ordered alloys and semimetals, every crystal of over 24 atoms, and those with Pr, Nd or a noble gas.", "properties": {"valence offset": {"bar": "missed, with a mean error in a change of 0.92 eV, against a bar of 0.35 and 1.76 for predicting no change", "least_change_taken_as_resolved": "0.95 eV"}, "conduction offset": {"bar": "missed, with a mean error in a change of 0.70 eV, against a bar of 0.35 and 1.42 for predicting no change", "least_change_taken_as_resolved": "0.95 eV"}}}, "known_limit": "Our DFT code often warns that a k-mesh, which is shifted off Γ, lacks the crystal's symmetry. For 107 bulk crystals with that warning, the HSE06 gaps were within 0.1 eV of VASP's. Its effect on the slabs is untested.", "warnings": ["Nothing tests how far the two crystals would react in time, or whether this interface could be grown. Other faces, endings or oxygen contents can give very different values."], "caution": "Some of these results are doubtful; see the notes after them.", "substrate": {"formula": "AgGaS2", "space_group": "I-42d", "lattice_lengths_A": [5.735, 5.735, 10.313], "face": "(101)", "cells_in_the_ending": 1, "outer_planes_before_relaxing": "Ag, S at 0.6 Å, Ag at 1.3 Å, S at 2.1 Å", "on_the_relaxed_bare_face": "each element's outermost atom lies at a depth of 0.0 Å for S, 0.4 Å for Ag and 2.0 Å for Ga", "hse06_gap_eV": 2.27, "r2scan_rvv10_gap_without_spin_orbit_coupling_eV": 1.56, "spin_orbit_coupling_included": true, "bare_ionisation_energy_eV": 6.22, "bare_electron_affinity_eV": 3.95}, "film": {"formula": "ZnGa2Te4", "space_group": "I-4", "lattice_lengths_A": [5.977, 5.977, 11.822], "face": "(100)", "cells_in_the_ending": 1, "outer_planes_before_relaxing": "Te₂, ZnGa₂ at 1.6 Å, Te₄ at 3.1 Å (the cut goes through a plane of Te₄, and leaves it partly filled, with Te₂)", "on_the_relaxed_bare_face": "each element's outermost atom lies at a depth of 0.0 Å for Te, 1.5 Å for Ga and 2.0 Å for Zn", "note": "The lattice lengths are the unstrained crystal's, and the bare levels the strained film's.", "hse06_gap_eV": 1.54, "r2scan_rvv10_gap_without_spin_orbit_coupling_eV": 1.39, "spin_orbit_coupling_included": true, "bare_ionisation_energy_eV": 5.68, "bare_electron_affinity_eV": 4.14}, "fit": "1 cell of ZnGa₂Te₄(100) on 2 of AgGaS₂(101), with [010] along [010], in 67.7 Å² and 136 atoms; the film is strained by −0.2% and −4.1% in the plane and +2.1% along its normal", "values": {"valence_offset_eV": -0.14, "conduction_offset_eV": -0.88, "work_of_separation_J_per_m2": 0.34, "shortest_distance_across_A": 2.79, "interface_dipole_eV": -0.68, "alignment": "between types I and II, as the two valence edges are nearly level"}, "standard_errors": {"valence_offset_eV": 0.33, "conduction_offset_eV": 0.33, "interface_dipole_eV": 0.15, "shortest_distance_across_A": 0.18}, "definitions": {"valence_offset_eV": "The film's valence edge less the substrate's.", "conduction_offset_eV": "The film's conduction edge less the substrate's.", "work_of_separation_J_per_m2": "The energy to part the interface into two relaxed slabs, with the film still strained.", "shortest_distance_across_A": "The shortest distance between an atom of the substrate and one of the film.", "interface_dipole_eV": "How far joining raises the film's levels against the substrate's, from where a common vacuum level puts them.", "standard_errors": "Rough allowances for tied endings, a field in a slab, charge in r²SCAN's bands or a semimetal's gap on the k-mesh. They aren't statistical, and leave out the method's own error."}, "search": ["the learned potential PET-MAD, with D3's dispersion, relaxed 64 placings of 2 pairs of endings, and has a work of separation of 0.34 J/m² for this one", "AgGaS₂ ends, before relaxing and in one cell of its face, in Ag, S at 0.6 Å, Ag at 1.3 Å, S at 2.1 Å", "ZnGa₂Te₄ ends, before relaxing and in one cell of its face, in Te₂, ZnGa₂ at 1.6 Å, Te₄ at 3.1 Å (the cut goes through a plane of Te₄, and leaves it partly filled, with Te₂)"], "other_endings": ["in the same DFT with AgGaS₂ ending in S, Ga at 0.4 Å, S at 1.1 Å, Ga at 1.7 Å, which ranks 0.00 J/m² behind: valence offset +0.51 eV, conduction offset −0.22 eV, dipole −0.39 eV and work of separation 0.34 J/m², with a bare ionisation energy of 6.58 eV for AgGaS₂ and Zn–S nearest across (its joined cell's furthest atom, of Ga, moved 0.84 Å)", "another pair of endings ties with the first, in this ranking or in the potential's alone, so its values could have come first"], "bonding": "shortest distance across 2.79 Å (Te–Ag, the film's atom first); contacts within 1.17 times their covalent radii and 0.7 Å of both atoms' shortest: Te–Ag 4.4 per nm² at 2.79–2.96 Å", "structure": {"cell_A": [[5.735, 0.0, 0.0], [0.0, 11.8, 0.0], [0.0, 0.0, 64.0]], "symbols": "S Ga S Ga S Ag S Ag S Ga S Ga S Ag S Ag S Ga S Ga S Ag S Ag S Ga S Ga S Ag S Ag S Ga S Ga S Ag S Ag S Ga S Ga S Ag S Ag S Ga S Ga S Ag S Ag S Ga S Ga S Ag S Ag S Ga S Ga S Ag S Ag S Ga S Ga S Ag S Ag Te Te Zn Ga Ga Te Te Te Te Zn Ga Ga Te Te Te Te Zn Ga Ga Te Te Te Te Zn Ga Ga Te Te Te Te Zn Ga Ga Te Te Te Te Zn Ga Ga Te Te Te Te Zn Ga Ga Te Te Te Te Zn Ga Ga Te Te", "substrate_atoms": 80, "positions_from_the_learned_potential_A": [[4.38, 3.41, 6.89], [5.39, 5.06, 7.9], [1.59, 1.16, 7.69], [2.87, 2.86, 8.46], [1.55, 4.71, 9.02], [0.13, 0.82, 9.73], [4.06, 2.48, 10.4], [5.73, 4.29, 10.99], [1.43, 0.33, 11.84], [2.87, 2.05, 12.28], [1.65, 3.87, 12.91], [2.87, 5.69, 13.53], [4.3, 1.51, 13.97], [5.73, 3.44, 14.79], [4.08, 5.26, 15.41], [2.87, 1.19, 16.04], [1.43, 3.12, 16.86], [2.87, 4.83, 17.29], [4.52, 0.76, 17.92], [5.73, 2.58, 18.55], [4.3, 4.3, 18.98], [2.87, 0.33, 19.8], [1.22, 2.15, 20.42], [2.87, 3.97, 21.05], [4.3, 0.0, 21.87], [5.73, 1.72, 22.3], [4.52, 3.54, 22.93], [5.73, 5.37, 23.56], [1.43, 1.18, 23.99], [2.87, 3.11, 24.81], [1.22, 4.94, 25.44], [0.04, 0.84, 26.1], [4.28, 2.73, 26.94], [0.01, 4.44, 27.31], [1.61, 0.42, 28.06], [2.91, 2.19, 28.74], [1.54, 4.05, 28.99], [5.54, 0.21, 29.94], [3.7, 1.76, 30.8], [5.56, 3.11, 30.32], [1.52, 9.31, 6.89], [2.53, 10.96, 7.9], [4.46, 7.06, 7.69], [0.01, 8.76, 8.46], [4.42, 10.61, 9.02], [2.99, 6.72, 9.73], [1.19, 8.38, 10.4], [2.86, 10.19, 10.99], [4.3, 6.23, 11.84], [5.73, 7.95, 12.28], [4.52, 9.77, 12.91], [5.73, 11.59, 13.53], [1.43, 7.41, 13.97], [2.87, 9.34, 14.79], [1.22, 11.16, 15.41], [5.73, 7.09, 16.04], [4.3, 9.02, 16.86], [5.73, 10.73, 17.29], [1.65, 6.66, 17.92], [2.87, 8.48, 18.55], [1.43, 10.2, 18.98], [5.73, 6.23, 19.8], [4.08, 8.05, 20.42], [5.73, 9.87, 21.05], [1.43, 5.9, 21.87], [2.87, 7.62, 22.3], [1.65, 9.44, 22.93], [2.87, 11.27, 23.56], [4.3, 7.08, 23.99], [5.73, 9.01, 24.81], [4.08, 10.84, 25.44], [2.82, 6.77, 26.05], [1.47, 8.74, 26.81], [2.86, 10.45, 27.33], [4.6, 6.35, 27.79], [0.08, 8.18, 28.53], [4.38, 9.93, 28.94], [2.75, 6.37, 29.33], [0.98, 7.58, 30.43], [2.97, 9.07, 30.79], [3.88, 1.79, 57.11], [1.16, 4.98, 57.01], [5.01, 0.87, 55.08], [0.0, 5.92, 54.99], [2.54, 3.3, 55.57], [1.19, 7.96, 53.97], [3.83, 10.65, 53.93], [3.96, 4.66, 53.69], [1.04, 2.11, 53.68], [2.51, 6.36, 52.3], [2.51, 0.45, 52.3], [5.38, 9.3, 52.29], [4.06, 2.01, 50.88], [0.96, 4.77, 50.86], [1.2, 10.67, 50.69], [3.84, 7.91, 50.67], [5.38, 0.43, 49.25], [5.39, 6.35, 49.24], [2.52, 3.39, 49.25], [1.2, 7.91, 47.82], [3.83, 10.67, 47.8], [4.07, 4.77, 47.64], [0.97, 2.01, 47.62], [2.52, 6.33, 46.19], [2.52, 0.45, 46.19], [5.39, 9.29, 46.19], [4.06, 2.01, 44.77], [0.96, 4.77, 44.75], [1.2, 10.67, 44.58], [3.84, 7.91, 44.57], [5.38, 0.43, 43.14], [5.39, 6.35, 43.14], [2.52, 3.39, 43.14], [1.2, 7.91, 41.72], [3.83, 10.67, 41.7], [4.07, 4.77, 41.53], [0.97, 2.01, 41.52], [2.52, 6.33, 40.09], [2.52, 0.45, 40.09], [5.39, 9.29, 40.09], [4.06, 2.01, 38.67], [0.96, 4.77, 38.65], [1.2, 10.67, 38.48], [3.84, 7.91, 38.46], [5.4, 0.46, 37.03], [5.38, 6.34, 37.05], [2.52, 3.38, 37.06], [1.13, 8.1, 35.79], [4.0, 10.62, 35.49], [4.05, 4.72, 35.43], [0.98, 2.08, 35.32], [2.78, 6.76, 34.42], [2.25, 0.15, 34.21], [5.47, 9.16, 33.76], [1.19, 10.78, 32.22], [4.28, 7.28, 32.48]], "relaxed_positions_A": [[4.38, 3.41, 6.89], [5.39, 5.06, 7.9], [1.59, 1.16, 7.69], [2.87, 2.86, 8.46], [1.55, 4.71, 9.02], [0.13, 0.82, 9.73], [4.06, 2.48, 10.4], [5.73, 4.29, 10.99], [1.43, 0.33, 11.84], [2.87, 2.05, 12.28], [1.65, 3.87, 12.91], [2.87, 5.69, 13.53], [4.3, 1.51, 13.97], [5.73, 3.44, 14.79], [4.08, 5.26, 15.41], [2.87, 1.19, 16.04], [1.43, 3.12, 16.86], [2.87, 4.83, 17.29], [4.52, 0.76, 17.92], [5.73, 2.58, 18.55], [4.3, 4.3, 18.98], [2.87, 0.33, 19.8], [1.22, 2.15, 20.42], [2.87, 3.97, 21.05], [4.3, 0.0, 21.87], [5.73, 1.72, 22.3], [4.52, 3.54, 22.93], [5.73, 5.37, 23.56], [1.43, 1.18, 23.99], [2.87, 3.11, 24.81], [1.22, 4.94, 25.44], [0.05, 0.84, 26.1], [4.28, 2.74, 26.95], [0.02, 4.44, 27.31], [1.61, 0.41, 28.07], [2.92, 2.19, 28.74], [1.53, 4.03, 29.0], [5.52, 0.2, 29.9], [3.69, 1.74, 30.82], [5.58, 3.06, 30.33], [1.52, 9.31, 6.89], [2.53, 10.96, 7.9], [4.46, 7.06, 7.69], [0.01, 8.76, 8.46], [4.42, 10.61, 9.02], [2.99, 6.72, 9.73], [1.19, 8.38, 10.4], [2.86, 10.19, 10.99], [4.3, 6.23, 11.84], [5.73, 7.95, 12.28], [4.52, 9.77, 12.91], [5.73, 11.59, 13.53], [1.43, 7.41, 13.97], [2.87, 9.34, 14.79], [1.22, 11.16, 15.41], [5.73, 7.09, 16.04], [4.3, 9.02, 16.86], [5.73, 10.73, 17.29], [1.65, 6.66, 17.92], [2.87, 8.48, 18.55], [1.43, 10.2, 18.98], [5.73, 6.23, 19.8], [4.08, 8.05, 20.42], [5.73, 9.87, 21.05], [1.43, 5.9, 21.87], [2.87, 7.62, 22.3], [1.65, 9.44, 22.93], [2.87, 11.27, 23.56], [4.3, 7.08, 23.99], [5.73, 9.01, 24.81], [4.08, 10.84, 25.44], [2.84, 6.76, 26.05], [1.47, 8.73, 26.82], [2.86, 10.45, 27.32], [4.61, 6.35, 27.81], [0.09, 8.17, 28.53], [4.37, 9.92, 28.95], [2.75, 6.32, 29.33], [1.0, 7.58, 30.43], [2.99, 9.06, 30.8], [3.88, 1.79, 57.12], [1.16, 4.99, 57.03], [5.02, 0.88, 55.09], [0.01, 5.92, 55.01], [2.55, 3.31, 55.59], [1.2, 7.97, 53.99], [3.83, 10.66, 53.94], [3.97, 4.67, 53.7], [1.04, 2.12, 53.7], [2.52, 6.36, 52.32], [2.51, 0.45, 52.32], [5.38, 9.3, 52.3], [4.07, 2.02, 50.89], [0.97, 4.77, 50.87], [1.21, 10.67, 50.7], [3.85, 7.92, 50.69], [5.39, 0.44, 49.26], [5.39, 6.36, 49.26], [2.52, 3.39, 49.26], [1.2, 7.92, 47.84], [3.83, 10.67, 47.82], [4.07, 4.77, 47.65], [0.98, 2.02, 47.64], [2.52, 6.34, 46.21], [2.52, 0.46, 46.21], [5.39, 9.29, 46.21], [4.07, 2.02, 44.78], [0.97, 4.77, 44.77], [1.21, 10.67, 44.6], [3.85, 7.92, 44.58], [5.39, 0.44, 43.16], [5.39, 6.36, 43.15], [2.52, 3.39, 43.16], [1.2, 7.92, 41.73], [3.83, 10.67, 41.71], [4.07, 4.77, 41.55], [0.98, 2.02, 41.53], [2.52, 6.34, 40.1], [2.52, 0.46, 40.1], [5.39, 9.29, 40.1], [4.07, 2.02, 38.68], [0.97, 4.77, 38.66], [1.21, 10.67, 38.49], [3.85, 7.92, 38.48], [5.4, 0.46, 37.03], [5.39, 6.34, 37.04], [2.52, 3.39, 37.07], [1.13, 8.11, 35.8], [3.99, 10.64, 35.47], [4.04, 4.74, 35.44], [0.97, 2.1, 35.35], [2.78, 6.8, 34.41], [2.23, 0.16, 34.2], [5.49, 9.17, 33.74], [1.2, 10.78, 32.2], [4.31, 7.27, 32.48]], "largest_force_eV_per_A": 0.032}, "notes_on_the_results": {"warnings": ["ZnGa₂Te₄'s bare levels, and so the dipole, are those of its partly filled plane, and may be far from a real surface's. So may the line-up, where the crystals hardly bond."]}, "run_times": ["structure search with the learned potential PET-MAD and D3 (136 atoms): 475 s on 16 vCPUs (AMD EPYC).", "r²SCAN+rVV10 potentials and edges of a bulk crystal in our DFT code, 2 runs (7 to 8 atoms): 6 to 7 s each on 16 vCPUs (AMD EPYC).", "HSE06 band edges of a bulk crystal in our DFT code, 2 runs (7 to 8 atoms): 11 to 13 s each on 16 vCPUs (AMD EPYC).", "r²SCAN+rVV10 relaxation of a slab in our DFT code, 5 runs (56 to 136 atoms): 75 to 463 s each on 16 vCPUs (AMD EPYC, Intel Xeon).", "r²SCAN+rVV10 single point of a slab in our DFT code, 5 runs (56 to 136 atoms): 46 to 259 s each on 16 vCPUs (AMD EPYC, Intel Xeon)."]}